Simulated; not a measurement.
{"subject": "Diffusion of C along the Σ5 (210)[001] symmetric tilt boundary of Ir (fcc)", "series": ["Solutes and the host's own atoms diffusing along the Σ5 (210)[001] symmetric tilt boundary of Ir (fcc), in which the moving element changes", "Diffusion of C along grain boundaries of Ir (fcc), in which the boundary changes", "Diffusion of C along the Σ5 (210)[001] symmetric tilt boundary of metals, in which the host changes"], "method": "Plane-wave PAW r²SCAN, at a cutoff of 570 eV, with no spin–orbit coupling, zero-point energy, tunnelling or entropy. The periodic cell has 150 sites and one defect, 8.6 Å from its images. Its size is fixed, as are the atoms at its second boundary, 13.3 Å away. The perfect crystal's cell has 108 sites, and meshes that are about as dense. A learned potential proposed the defect's forms and the hops between them, some of several atoms at once, within about 4.5 Å of the boundary. An optimiser of ours then relaxed on r²SCAN's forces the forms that might be lowest, and the forms and saddles of the lowest routes, aiming at 0.03 eV/Å, on 5 k-points and with a Gaussian smearing of 0.25 eV. Those runs had no spin. Hops in which atoms pass from site to site in a ring round the cell were left out. Each relaxed hop was traced from end to end, in steps that move no atom by more than about 1 Å, so a short one may have no points but its ends and its top. No frequencies were calculated. Each energy is a single point on 25 k-points, with a search for lower electronic states, extrapolated from a smearing of 0.15 eV. There the program solves a few k-points and interpolates to the rest, and the search's trials take a coarser mesh. The other methods are such single points on r²SCAN's deciding structures, on 25 k-points, scaled to their own volume of Ir: PBEsol (390 eV, lengths × 0.9959) and RPBE (390 eV, lengths × 1.011). Lengths, charges and moments are r²SCAN's. A route is a chain of hops that carries C on without end, at least partly along the named direction, and its migration barrier is its highest point over that defect's lowest form. Each activation energy counts from the lowest state in its own cell, so where the boundary binds the mover it can have a higher one than the crystal and still carry more. An activation energy adds the cost of forming that defect from the lowest state of C in the same cell, with the host's atoms taken from or given to the perfect crystal. C was made to travel only as an interstitial.", "known_errors": "In random cases without a gap, a second search, twice as hard and on another potential, changed the easiest direction's value by 0.03 eV on average (2% of the mean value), and by over 0.1 eV in 4 of 32, and the other direction's by 0.02 eV on average (1% of the mean value), and by over 0.1 eV in 3 of 32. In tests, mostly of metals' grain boundaries, a new search in a cell of about twice the area changed the easiest direction's value by 0.15 eV on average (8% of the mean value), and by over 0.1 eV in 7 of 12, and the other direction's by 0.13 eV on average (6% of the mean value), and by over 0.1 eV in 3 of 11. One ordered boundary or interface at 0 K isn't a real one, which is more disordered and has many routes.", "lab_check": "This sort missed its lab check, of activation energies in metals. Differences between guests in one metal were off by 0.41 eV, or 148% of their measured size. Differences between metals' self-diffusion were off by 0.50 eV, or 54% of their measured size. Most guests' measurements are of the triple product, which includes segregation, and were compared with the route's top over the guest in the perfect crystal. The median of three of our higher-energy boundaries stood for a polycrystal. Each was taken in its easiest direction, though a real polycrystal needs the harder ones too.", "clean_boundary": {"method": "r²SCAN", "crystal": "fcc", "sigma": 5, "disorientation_deg": 36.87, "energy_J_m2": 1.634, "excess_volume_A": 0.4, "work_of_separation_J_m2": 5.07, "roomiest_hole_radius_A": 2.25, "roomiest_hole_radius_in_the_bulk_A": 1.92, "repeat_in_coincidence_cells": 1, "found_by": "A search of 5,099 trials on interatomic potentials, ranked by the learned PET-MAD, varied the grains' slide, the boundary's number of atoms and its repeat, at the crystal's composition. r²SCAN relaxed the lowest candidates, and this is the lowest of those that ended soundly, or the simplest that ties with it."}, "in_the_perfect_crystal": [{"defect": "C on a site", "searched": {"PET-MAD": {"starts": 5, "forms": 1}, "r²SCAN": {"forms": 1}}, "forms": [{"form": "A", "C": {"neighbours_A": {"Ir": [1.99, 1.99, 1.99, 1.99, 2.05]}, "next_atom_beyond_those_A": 3.32, "Voronoi_volume_A3": 11.3, "from_the_nearest_Ir_site_A": 1.87, "Bader_charge_e": -0.59}, "over_the_lowest_form_eV": {"r²SCAN": 0.0}}], "lowest_form_over_the_lowest_state_of_C_here_eV": {"r²SCAN": 0.56, "PBEsol": 0.84, "RPBE": 0.58}}, {"defect": "C as an interstitial", "searched": {"PET-MAD": {"starts": 23, "forms": 2, "paths": 8}, "r²SCAN": {"forms": 2, "paths": 1}}, "forms": [{"form": "A", "C": {"neighbours_A": {"Ir": [2.03, 2.03, 2.03, 2.03, 2.03, 2.03]}, "next_atom_beyond_those_A": 3.37, "Voronoi_volume_A3": 8.4, "Bader_charge_e": -0.67}, "over_the_lowest_form_eV": {"r²SCAN": 0.0}}, {"form": "B", "C": {"neighbours_A": {"Ir": [1.9, 1.9, 1.9, 1.9]}, "next_atom_beyond_those_A": 3.2, "Voronoi_volume_A3": 10.2, "Bader_charge_e": -0.52}, "over_the_lowest_form_eV": {"r²SCAN": 0.63}}], "lowest_form_over_the_lowest_state_of_C_here_eV": {"r²SCAN": 0.0, "PBEsol": 0.0, "RPBE": 0.0}, "main_hops": [{"hop": 1, "between_forms": ["A", "B"], "atoms_that_move_A": [["C", 1.66]], "C_at_the_top": {"neighbours_A": {"Ir": [1.85, 1.85, 1.85]}, "next_atom_beyond_those_A": 2.44, "Voronoi_volume_A3": 9.5, "Bader_charge_e": -0.49}, "top_over_its_two_ends_eV": {"r²SCAN": [1.55, 0.92]}, "top_over_the_lowest_form_eV": {"r²SCAN": 1.55}}], "lowest_route_in_any_direction": {"hops_in_a_repeat": 2, "repeat_A": 2.72, "highest_hop": 1, "migration_barrier_eV": {"r²SCAN": 1.55, "PBEsol": 1.73, "RPBE": 1.49}}}], "at_the_boundary": [{"defect": "C on a site", "searched": {"PET-MAD": {"starts": 26, "forms": 13}, "r²SCAN": {"forms": 1}}, "forms": [{"form": "A", "C": {"height_A": 0.05, "neighbours_A": {"Ir": [2.01, 2.03, 2.03, 2.06, 2.08]}, "next_atom_beyond_those_A": 3.45, "Voronoi_volume_A3": 11.6, "from_the_nearest_Ir_site_A": 1.92, "Bader_charge_e": -0.59}, "over_the_lowest_form_eV": {"r²SCAN": 0.0}}], "lowest_form_over_the_lowest_state_of_C_here_eV": {"r²SCAN": 0.4, "PBEsol": 0.57, "RPBE": 0.38}}, {"defect": "C as an interstitial", "searched": {"PET-MAD": {"starts": 70, "forms": 20, "paths": 150}, "r²SCAN": {"forms": 5, "paths": 9, "further_tops_looked_at": 5}}, "forms": [{"form": "A", "C": {"height_A": 0.02, "neighbours_A": {"Ir": [2.04, 2.05, 2.09, 2.09, 2.16, 2.19]}, "next_atom_beyond_those_A": 3.46, "Voronoi_volume_A3": 10.0, "Bader_charge_e": -0.63}, "over_the_lowest_form_eV": {"r²SCAN": 0.0}}, {"form": "B", "C": {"height_A": 0.03, "neighbours_A": {"Ir": [1.96, 2.05, 2.05, 2.14, 2.14]}, "next_atom_beyond_those_A": 3.16, "Voronoi_volume_A3": 11.1, "Bader_charge_e": -0.57}, "over_the_lowest_form_eV": {"r²SCAN": 0.28}}, {"form": "C", "C": {"height_A": 0.03, "neighbours_A": {"Ir": [2.08, 2.08, 2.09, 2.19, 2.2]}, "next_atom_beyond_those_A": 2.64, "Voronoi_volume_A3": 10.2, "Bader_charge_e": -0.55}, "over_the_lowest_form_eV": {"r²SCAN": 0.94}}], "lowest_form_over_the_lowest_state_of_C_here_eV": {"r²SCAN": 0.0, "PBEsol": 0.0, "RPBE": 0.0}, "main_hops": [{"hop": 1, "between_forms": ["A", "B"], "atoms_that_move_A": [["C", 1.52]], "C_at_the_top": {"height_A": 0.03, "neighbours_A": {"Ir": [1.92, 1.92, 1.95]}, "next_atom_beyond_those_A": 2.57, "Voronoi_volume_A3": 11.2, "Bader_charge_e": -0.46}, "top_over_its_two_ends_eV": {"r²SCAN": [0.5, 0.22]}, "top_over_the_lowest_form_eV": {"r²SCAN": 0.5}}, {"hop": 2, "between_forms": ["B", "B"], "atoms_that_move_A": [["C", 2.03]], "C_at_the_top": {"height_A": 0.02, "neighbours_A": {"Ir": [1.84, 1.9, 1.9]}, "next_atom_beyond_those_A": 2.77, "Voronoi_volume_A3": 12.1, "Bader_charge_e": -0.47}, "top_over_its_two_ends_eV": {"r²SCAN": [0.54, 0.54]}, "top_over_the_lowest_form_eV": {"r²SCAN": 0.81}}, {"hop": 3, "between_forms": ["B", "C"], "atoms_that_move_A": [["C", 1.0]], "C_at_the_top": {"height_A": 0.03, "neighbours_A": {"Ir": [2.04, 2.04, 2.14, 2.15, 2.38, 2.46]}, "next_atom_beyond_those_A": 2.85, "Voronoi_volume_A3": 10.5, "Bader_charge_e": -0.58}, "top_over_its_two_ends_eV": {"r²SCAN": [0.74, 0.08]}, "top_over_the_lowest_form_eV": {"r²SCAN": 1.02}}, {"hop": 4, "between_forms": ["A", "C"], "atoms_that_move_A": [["C", 3.18]], "C_at_the_top": {"height_A": 0.13, "neighbours_A": {"Ir": [1.9, 1.91, 1.95]}, "next_atom_beyond_those_A": 2.52, "Voronoi_volume_A3": 11.4, "Bader_charge_e": -0.48}, "top_over_its_two_ends_eV": {"r²SCAN": [1.39, 0.45]}, "top_over_the_lowest_form_eV": {"r²SCAN": 1.39}}], "lowest_route_along_[001]": {"hops_in_a_repeat": 3, "repeat_A": {"[001]": 3.84, "[1-20]": 0.0}, "highest_hop": 2, "migration_barrier_eV": {"r²SCAN": 0.81, "PBEsol": 1.04, "RPBE": 0.79}}, "lowest_route_along_[1-20]": {"hops_in_a_repeat": 3, "repeat_A": {"[001]": 1.92, "[1-20]": 4.3}, "highest_hop": 4, "migration_barrier_eV": {"r²SCAN": 1.39, "PBEsol": 1.46, "RPBE": 1.32}}}], "result": {"in the perfect crystal": {"carried_in_r²SCAN_by": "C as an interstitial", "activation_energy_eV": {"r²SCAN": 1.55, "PBEsol": 1.73, "RPBE": 1.49}}, "along [001]": {"carried_in_r²SCAN_by": "C as an interstitial", "activation_energy_eV": {"r²SCAN": 0.81, "PBEsol": 1.04, "RPBE": 0.79}}, "along [1-20]": {"carried_in_r²SCAN_by": "C as an interstitial", "activation_energy_eV": {"r²SCAN": 1.39, "PBEsol": 1.46, "RPBE": 1.32}}, "segregation_energy_eV_negative_if_bound": {"r²SCAN": -1.69, "PBEsol": -1.72, "RPBE": -1.52}, "easiest_top_over_the_lowest_state_in_the_perfect_crystal_eV": {"r²SCAN": -0.88, "PBEsol": -0.68, "RPBE": -0.73}, "easiest_direction_less_the_perfect_crystal_eV": {"r²SCAN": -0.73, "PBEsol": -0.7, "RPBE": -0.69}, "agreement": "The methods agree on the sign. In r²SCAN, PBEsol and RPBE the activation energy is lower along the boundary. They span 0.04 eV, or 5% of the largest.", "with_the_segregation_energy_counted": {"about": "That difference plus the segregation energy is the change in the activation energy of the flux of C, while it's dilute and in equilibrium with the perfect crystal. A strongly bound one soon fills its sites, and then gains less.", "easiest_direction_less_the_perfect_crystal_eV": {"r²SCAN": -2.43, "PBEsol": -2.41, "RPBE": -2.22}, "agreement": "The methods agree on the sign. In r²SCAN, PBEsol and RPBE that flux has a lower activation energy along the boundary. They span 0.21 eV, or 9% of the largest."}, "log10_rates": {"about": "The common logarithm of (kT/h) exp(−E/kT), per second, with that activation energy as E. The prefactor is assumed, and entropies and correlation are left out, so it may be off by a few powers of ten.", "at_100_C": {"easiest direction": {"r²SCAN": 2.0, "PBEsol": -1.2, "RPBE": 2.2, "spread": 3.4}, "perfect crystal": {"r²SCAN": -8.0, "PBEsol": -10.5, "RPBE": -7.2, "spread": 3.3}}, "at_400_C": {"easiest direction": {"r²SCAN": 7.1, "PBEsol": 5.4, "RPBE": 7.2, "spread": 1.8}, "perfect crystal": {"r²SCAN": 1.5, "PBEsol": 0.2, "RPBE": 2.0, "spread": 1.8}}}}, "structures": {"of": "C as an interstitial, at the boundary, relaxed in r²SCAN", "cell_A": [[9.6125, 4.2988, 0.0], [0.0, 8.5976, 0.0], [0.0, 0.0, 26.6006]], "boundary_at_z_A": 13.3, "symbols": "Ir Ir Ir Ir Ir Ir Ir Ir Ir Ir Ir Ir Ir Ir Ir Ir Ir Ir Ir Ir Ir Ir Ir Ir Ir Ir Ir Ir Ir Ir Ir Ir Ir Ir Ir Ir Ir Ir Ir Ir Ir Ir Ir Ir Ir Ir Ir Ir Ir Ir Ir Ir Ir Ir Ir Ir Ir Ir Ir Ir Ir Ir Ir Ir Ir Ir Ir Ir Ir Ir Ir Ir Ir Ir Ir Ir Ir Ir Ir Ir Ir Ir Ir Ir Ir Ir Ir Ir Ir Ir Ir Ir Ir Ir Ir Ir Ir Ir Ir Ir Ir Ir Ir Ir Ir Ir Ir Ir Ir Ir Ir Ir Ir Ir Ir Ir Ir Ir Ir Ir Ir Ir Ir Ir Ir Ir Ir Ir Ir Ir Ir Ir Ir Ir Ir Ir Ir Ir Ir Ir Ir Ir Ir Ir Ir Ir Ir Ir Ir Ir C", "lowest_form_A": [[3.84, 0.48, 1.17], [3.84, 3.02, 1.84], [3.84, 3.0, 24.7], [3.84, 0.45, 25.37], [1.92, 2.21, 26.58], [5.77, 4.78, 1.17], [5.77, 7.32, 1.84], [5.77, 7.3, 24.7], [5.77, 4.75, 25.37], [3.84, 6.51, 26.58], [7.69, 9.08, 1.17], [7.69, 11.62, 1.84], [7.69, 11.59, 24.7], [7.69, 9.05, 25.37], [5.77, 10.81, 26.58], [9.61, 4.78, 1.17], [9.61, 7.32, 1.84], [9.61, 7.3, 24.7], [9.61, 4.75, 25.37], [7.69, 6.51, 26.58], [11.54, 9.08, 1.17], [11.54, 11.62, 1.84], [11.54, 11.59, 24.7], [11.54, 9.05, 25.37], [9.61, 10.81, 26.58], [1.92, 1.3, 2.74], [1.92, 3.86, 3.64], [3.84, 2.15, 4.45], [1.92, 0.43, 5.32], [1.92, 3.01, 6.21], [3.84, 1.3, 7.0], [3.84, 3.89, 7.89], [1.92, 2.16, 8.76], [3.84, 0.46, 9.59], [3.86, 3.04, 10.44], [1.92, 1.26, 11.36], [1.92, 3.9, 12.04], [3.97, 2.1, 13.27], [1.92, 3.89, 14.5], [1.92, 1.24, 15.18], [3.86, 3.02, 16.1], [3.84, 0.44, 16.94], [1.92, 2.14, 17.78], [3.84, 3.87, 18.65], [3.85, 1.28, 19.54], [1.92, 2.99, 20.33], [1.92, 0.41, 21.22], [3.85, 2.13, 22.1], [1.92, 3.83, 22.9], [1.92, 1.28, 23.8], [3.84, 5.6, 2.74], [3.84, 8.16, 3.64], [5.77, 6.45, 4.44], [3.84, 4.73, 5.31], [3.84, 7.31, 6.22], [5.77, 5.6, 7.0], [5.76, 8.19, 7.9], [3.84, 6.46, 8.77], [5.77, 4.76, 9.58], [5.77, 7.31, 10.47], [3.86, 5.59, 11.38], [3.87, 8.11, 12.07], [5.77, 6.36, 13.27], [3.87, 8.09, 14.47], [3.86, 5.57, 15.16], [5.77, 7.29, 16.07], [5.77, 4.74, 16.95], [3.85, 6.44, 17.77], [5.76, 8.17, 18.64], [5.77, 5.58, 19.54], [3.85, 7.29, 20.32], [3.85, 4.71, 21.23], [5.77, 6.43, 22.1], [3.85, 8.13, 22.9], [3.84, 5.58, 23.8], [5.77, 9.9, 2.74], [5.77, 12.45, 3.64], [7.69, 10.75, 4.44], [5.77, 9.03, 5.32], [5.77, 11.61, 6.22], [7.69, 9.9, 7.0], [7.69, 12.48, 7.9], [5.77, 10.76, 8.77], [7.69, 9.06, 9.58], [7.68, 11.61, 10.47], [5.77, 9.88, 11.38], [5.77, 12.43, 12.06], [7.69, 10.66, 13.27], [5.77, 12.41, 14.48], [5.77, 9.87, 15.16], [7.69, 11.59, 16.07], [7.69, 9.04, 16.95], [5.77, 10.74, 17.77], [7.7, 12.46, 18.64], [7.69, 9.88, 19.54], [5.77, 11.59, 20.32], [5.77, 9.01, 21.22], [7.69, 10.73, 22.1], [5.77, 12.43, 22.9], [5.77, 9.87, 23.8], [7.69, 5.6, 2.74], [7.69, 8.15, 3.64], [9.61, 6.45, 4.45], [7.69, 4.73, 5.32], [7.69, 7.31, 6.22], [9.61, 5.6, 7.0], [9.62, 8.19, 7.89], [7.69, 6.46, 8.77], [9.62, 4.76, 9.59], [9.6, 7.34, 10.44], [7.68, 5.58, 11.38], [7.69, 8.13, 12.06], [9.49, 6.4, 13.27], [7.69, 8.11, 14.48], [7.69, 5.57, 15.16], [9.6, 7.32, 16.11], [9.62, 4.74, 16.94], [7.69, 6.44, 17.77], [9.62, 8.17, 18.65], [9.61, 5.58, 19.54], [7.69, 7.29, 20.32], [7.69, 4.71, 21.22], [9.61, 6.43, 22.1], [7.69, 8.13, 22.9], [7.69, 5.57, 23.8], [9.61, 9.9, 2.74], [9.61, 12.46, 3.64], [11.54, 10.76, 4.44], [9.61, 9.03, 5.31], [9.61, 11.61, 6.22], [11.54, 9.91, 6.99], [11.54, 12.48, 7.9], [9.61, 10.76, 8.77], [11.53, 9.06, 9.56], [11.53, 11.61, 10.49], [9.6, 9.89, 11.38], [9.59, 12.41, 12.07], [11.54, 10.66, 13.27], [9.59, 12.39, 14.47], [9.6, 9.87, 15.16], [11.54, 11.59, 16.05], [11.54, 9.03, 16.97], [9.61, 10.74, 17.77], [11.54, 12.46, 18.64], [11.54, 9.89, 19.55], [9.61, 11.59, 20.32], [9.61, 9.01, 21.23], [11.54, 10.73, 22.1], [9.61, 12.43, 22.9], [9.61, 9.88, 23.8], [1.92, 2.1, 13.28]], "top_of_the_easiest_route_A": [[3.84, 0.48, 1.17], [3.84, 3.02, 1.84], [3.84, 3.0, 24.7], [3.84, 0.45, 25.37], [1.92, 2.21, 26.58], [5.77, 4.78, 1.17], [5.77, 7.32, 1.84], [5.77, 7.3, 24.7], [5.77, 4.75, 25.37], [3.84, 6.51, 26.58], [7.69, 9.08, 1.17], [7.69, 11.62, 1.84], [7.69, 11.59, 24.7], [7.69, 9.05, 25.37], [5.77, 10.81, 26.58], [9.61, 4.78, 1.17], [9.61, 7.32, 1.84], [9.61, 7.3, 24.7], [9.61, 4.75, 25.37], [7.69, 6.51, 26.58], [11.54, 9.08, 1.17], [11.54, 11.62, 1.84], [11.54, 11.59, 24.7], [11.54, 9.05, 25.37], [9.61, 10.81, 26.58], [1.92, 1.3, 2.74], [1.92, 3.86, 3.64], [3.84, 2.15, 4.45], [1.92, 0.43, 5.32], [1.92, 3.01, 6.22], [3.84, 1.31, 7.0], [3.85, 3.89, 7.9], [1.92, 2.17, 8.77], [3.84, 0.46, 9.58], [3.85, 3.03, 10.46], [1.96, 1.3, 11.36], [1.99, 3.88, 12.04], [3.85, 2.08, 13.27], [1.98, 3.86, 14.5], [1.96, 1.29, 15.18], [3.85, 3.01, 16.08], [3.84, 0.44, 16.95], [1.92, 2.15, 17.77], [3.85, 3.87, 18.64], [3.84, 1.29, 19.54], [1.92, 2.99, 20.32], [1.92, 0.41, 21.22], [3.84, 2.13, 22.1], [1.92, 3.83, 22.9], [1.92, 1.28, 23.8], [3.85, 5.6, 2.74], [3.84, 8.15, 3.64], [5.77, 6.45, 4.45], [3.84, 4.73, 5.32], [3.84, 7.31, 6.22], [5.77, 5.61, 7.0], [5.76, 8.19, 7.9], [3.85, 6.46, 8.76], [5.77, 4.76, 9.58], [5.76, 7.33, 10.46], [3.86, 5.61, 11.39], [3.85, 8.14, 12.06], [5.76, 6.38, 13.27], [3.85, 8.12, 14.48], [3.86, 5.59, 15.15], [5.77, 7.31, 16.08], [5.77, 4.74, 16.95], [3.85, 6.44, 17.78], [5.76, 8.17, 18.64], [5.77, 5.59, 19.54], [3.84, 7.29, 20.32], [3.84, 4.71, 21.22], [5.77, 6.43, 22.1], [3.85, 8.13, 22.9], [3.84, 5.58, 23.8], [5.77, 9.9, 2.74], [5.77, 12.45, 3.64], [7.69, 10.75, 4.44], [5.77, 9.03, 5.32], [5.77, 11.61, 6.22], [7.69, 9.9, 6.99], [7.69, 12.48, 7.9], [5.76, 10.76, 8.76], [7.69, 9.06, 9.57], [7.67, 11.6, 10.46], [5.75, 9.91, 11.39], [5.76, 12.44, 12.06], [7.66, 10.67, 13.27], [5.77, 12.42, 14.48], [5.75, 9.89, 15.15], [7.67, 11.58, 16.08], [7.69, 9.04, 16.97], [5.76, 10.74, 17.78], [7.69, 12.46, 18.64], [7.69, 9.88, 19.55], [5.77, 11.59, 20.32], [5.77, 9.01, 21.22], [7.69, 10.73, 22.1], [5.77, 12.43, 22.9], [5.77, 9.88, 23.8], [7.69, 5.6, 2.74], [7.69, 8.16, 3.64], [9.61, 6.45, 4.44], [7.69, 4.73, 5.32], [7.69, 7.31, 6.22], [9.61, 5.6, 7.0], [9.61, 8.19, 7.89], [7.7, 6.46, 8.77], [9.61, 4.76, 9.57], [9.61, 7.31, 10.47], [7.66, 5.6, 11.36], [7.63, 8.18, 12.04], [9.61, 6.99, 13.26], [7.63, 8.16, 14.5], [7.66, 5.58, 15.19], [9.61, 7.29, 16.06], [9.61, 4.75, 16.97], [7.7, 6.45, 17.77], [9.61, 8.17, 18.65], [9.61, 5.58, 19.54], [7.69, 7.29, 20.32], [7.69, 4.71, 21.22], [9.61, 6.43, 22.1], [7.69, 8.13, 22.9], [7.69, 5.58, 23.8], [9.61, 9.9, 2.74], [9.61, 12.45, 3.64], [11.54, 10.75, 4.44], [9.61, 9.03, 5.31], [9.61, 11.61, 6.22], [11.53, 9.9, 6.99], [11.53, 12.48, 7.9], [9.61, 10.75, 8.78], [11.54, 9.06, 9.57], [11.55, 11.6, 10.46], [9.61, 9.83, 11.39], [9.61, 12.36, 11.98], [11.56, 10.67, 13.27], [9.61, 12.34, 14.56], [9.61, 9.81, 15.15], [11.55, 11.58, 16.08], [11.54, 9.04, 16.97], [9.61, 10.74, 17.77], [11.54, 12.46, 18.64], [11.53, 9.88, 19.55], [9.61, 11.59, 20.32], [9.61, 9.01, 21.23], [11.54, 10.73, 22.1], [9.61, 12.43, 22.9], [9.61, 9.87, 23.8], [0.0, 0.85, 13.28]]}, "run_times": ["search for forms and paths on the learned potential PET-MAD, 17 runs (108 to 151 atoms): 2 to 468 s each on 8 vCPUs (AMD EPYC, Intel Xeon).", "search for forms and paths on the learned potential PET-MAD (151 atoms): 1,685 s on 16 vCPUs (AMD EPYC).", "r²SCAN relaxations of forms, paths and saddles in the DFT code, 19 runs (150 to 151 atoms): 149 to 4,289 s each on 16 vCPUs (AMD EPYC, AMD EPYC 9755, Intel Xeon, Intel Xeon 6975P-C).", "r²SCAN single point, with a search for lower electronic states, in the DFT code, 8 runs (150 to 151 atoms): 66 to 80 s each on one H100.", "PBEsol stresses of the perfect crystal, for its lattice, in the DFT code (1 atoms): 5 s on 16 vCPUs (AMD EPYC).", "PBEsol single point, with a search for lower electronic states, in the DFT code, 4 runs (108 to 150 atoms): 20 to 25 s each on one H100.", "RPBE stresses of the perfect crystal, for its lattice, in the DFT code (1 atoms): 5 s on 16 vCPUs (AMD EPYC).", "RPBE single point, with a search for lower electronic states, in the DFT code, 4 runs (108 to 150 atoms): 21 to 32 s each on one H100.", "PBEsol single point, with a search for lower electronic states, in the DFT code, 4 runs (108 to 151 atoms): 110 to 891 s each on 16 vCPUs (AMD EPYC, AMD EPYC 9755).", "RPBE single point, with a search for lower electronic states, in the DFT code, 4 runs (108 to 151 atoms): 113 to 917 s each on 16 vCPUs (AMD EPYC, Intel Xeon).", "r²SCAN single point, with a search for lower electronic states, in the DFT code, 2 runs (108 to 150 atoms): 49 to 64 s each on one H200.", "PBEsol single point, with a search for lower electronic states, in the DFT code (150 atoms): 26 s on one H200.", "RPBE single point, with a search for lower electronic states, in the DFT code (150 atoms): 27 s on one H200.", "r²SCAN relaxations of forms, paths and saddles in the DFT code, 4 runs (108 to 109 atoms): 224 to 365 s each on 8 vCPUs (AMD EPYC).", "r²SCAN single point, with a search for lower electronic states, in the DFT code, 4 runs (108 to 109 atoms): 472 to 705 s each on 16 vCPUs (AMD EPYC 9755, Intel Xeon 6975P-C)."]}